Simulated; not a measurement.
{"series": "Ordered monolayers: R = octadecyl; bare RuO₂(110); 5.10 molecules per nm²", "what_changes": "the head", "about": "These values are gathered from the members' own records, and the series may have further members that aren't given here. A pair of members is compared in the methods that have both. The methods disagree on it if two put it in opposite orders, each by more than any stated margin, and it's otherwise too close to tell if one is within that margin. Signs are counted likewise. A percentage is null where the mean size is within the margin. Agreement between methods doesn't show that they're right.", "quantities": [{"quantity": "the energy of the equation, per molecule, in eV", "methods_and_checks": ["Plane-wave PAW DFT in VASP 6.6.1, at 0 K with no vibrations. rev-vdW-DF2 relaxed the structures, and r²SCAN+rVV10, optB88-vdW and BEEF-vdW are single points on those. These calculations missed our marks against measured monolayers, as their changes of work function are off by 69 to 87%, mostly too negative, and their energies are unchecked. A second, harder search of 55 random layers found a packing over 0.1 eV lower for 3 of them, by up to 0.3 eV (16%). It moved their changes of work function, which depend strongly on the packing, by about 0.14 eV (12%) on average, and by up to 1.6 eV."], "members": [{"member": "R–COOH → RCOO* + H*", "note": "Not every molecule has a bond to the face, going by distances. Protons moved as it relaxed. In each cell the molecules have given 1 to the face, where by the equation they give 2. The values are of the relaxed structure. A run with spin in rev-vdW-DF2, on the relaxations' k-points, kept 0.9 μB a cell, which the values leave out.", "rev-vdW-DF2": -3.12, "r²SCAN+rVV10": -3.35, "optB88-vdW": -3.88, "BEEF-vdW": -2.1}, {"member": "R–NH₂ → RNH₂*", "note": "A run with spin in rev-vdW-DF2, on the relaxations' k-points, kept 1.1 μB a cell, which the values leave out.", "rev-vdW-DF2": -2.76, "r²SCAN+rVV10": -2.84, "optB88-vdW": -3.42, "BEEF-vdW": -2.0}, {"member": "R–OH → RO* + H*", "note": "Protons moved as it relaxed. In each cell the molecules have given 1 to the face, where by the equation they give 2. The values are of the relaxed structure. A run with spin in rev-vdW-DF2, on the relaxations' k-points, kept 1.2 μB a cell, which the values leave out.", "rev-vdW-DF2": -2.85, "r²SCAN+rVV10": -2.94, "optB88-vdW": -3.53, "BEEF-vdW": -2.11}, {"member": "R–PO(OH)₂ → RPO₃H* + H*", "note": "Not every molecule has a bond to the face, going by distances. Protons moved as it relaxed. In each cell the molecules have given 1 to the face, where by the equation they give 2. The values are of the relaxed structure. A run with spin in rev-vdW-DF2, on the relaxations' k-points, kept 1.0 μB a cell, which the values leave out.", "rev-vdW-DF2": -3.79, "r²SCAN+rVV10": -3.94, "optB88-vdW": -4.54, "BEEF-vdW": -3.04}, {"member": "R–SH → RS* + H*", "note": "A run with spin in rev-vdW-DF2, on the relaxations' k-points, kept 1.1 μB a cell, which the values leave out.", "rev-vdW-DF2": -3.2, "r²SCAN+rVV10": -3.34, "optB88-vdW": -3.84, "BEEF-vdW": -2.56}, {"member": "R–SO₃H → RSO₃* + H*", "note": "The layer's relaxation hadn't ended, at a largest force of 0.06 eV/Å. Not every molecule has a bond to the face, going by distances. A run with spin in rev-vdW-DF2, on the relaxations' k-points, kept 0.9 μB a cell, which the values leave out.", "rev-vdW-DF2": -3.31, "r²SCAN+rVV10": -3.48, "optB88-vdW": -4.08, "BEEF-vdW": -2.57}], "agreement": {"margin": 0.1, "all methods": {"on_each_member's_sign": {"agree": 6, "disagree": 0}, "on_each_pair's_order": {"agree": 10, "disagree": 0, "too_close_to_tell": 5}}, "r²SCAN+rVV10 against rev-vdW-DF2": {"on_each_member's_sign": {"agree": 6, "disagree": 0}, "on_each_pair's_order": {"agree": 13, "disagree": 0, "too_close_to_tell": 2}, "mean_difference": -0.143, "mean_absolute_difference_as_percent_of_the_mean_size": 4.5, "mean_absolute_difference_in_changes_between_members_as_percent_of_their_mean_size": 15.1}, "optB88-vdW against rev-vdW-DF2": {"on_each_member's_sign": {"agree": 6, "disagree": 0}, "on_each_pair's_order": {"agree": 13, "disagree": 0, "too_close_to_tell": 2}, "mean_difference": -0.71, "mean_absolute_difference_as_percent_of_the_mean_size": 22.4, "mean_absolute_difference_in_changes_between_members_as_percent_of_their_mean_size": 15.4}, "BEEF-vdW against rev-vdW-DF2": {"on_each_member's_sign": {"agree": 6, "disagree": 0}, "on_each_pair's_order": {"agree": 10, "disagree": 0, "too_close_to_tell": 5}, "mean_difference": 0.775, "mean_absolute_difference_as_percent_of_the_mean_size": 24.4, "mean_absolute_difference_in_changes_between_members_as_percent_of_their_mean_size": 29.8}}}, {"quantity": "the change of work function, in eV", "methods_and_checks": ["Plane-wave PAW DFT in VASP 6.6.1, at 0 K with no vibrations. rev-vdW-DF2 relaxed the structures, and r²SCAN+rVV10, optB88-vdW and BEEF-vdW are single points on those. These calculations missed our marks against measured monolayers, as their changes of work function are off by 69 to 87%, mostly too negative, and their energies are unchecked. A second, harder search of 55 random layers found a packing over 0.1 eV lower for 3 of them, by up to 0.3 eV (16%). It moved their changes of work function, which depend strongly on the packing, by about 0.14 eV (12%) on average, and by up to 1.6 eV."], "members": [{"member": "R–COOH → RCOO* + H*", "note": "Not every molecule has a bond to the face, going by distances. Protons moved as it relaxed. In each cell the molecules have given 1 to the face, where by the equation they give 2. The values are of the relaxed structure. A run with spin in rev-vdW-DF2, on the relaxations' k-points, kept 0.9 μB a cell, which the values leave out.", "rev-vdW-DF2": -1.2, "r²SCAN+rVV10": -1.11, "optB88-vdW": -1.18, "BEEF-vdW": -1.1}, {"member": "R–NH₂ → RNH₂*", "note": "A run with spin in rev-vdW-DF2, on the relaxations' k-points, kept 1.1 μB a cell, which the values leave out.", "rev-vdW-DF2": -2.31, "r²SCAN+rVV10": -2.23, "optB88-vdW": -2.3, "BEEF-vdW": -2.24}, {"member": "R–OH → RO* + H*", "note": "Protons moved as it relaxed. In each cell the molecules have given 1 to the face, where by the equation they give 2. The values are of the relaxed structure. A run with spin in rev-vdW-DF2, on the relaxations' k-points, kept 1.2 μB a cell, which the values leave out.", "rev-vdW-DF2": -1.24, "r²SCAN+rVV10": -1.13, "optB88-vdW": -1.22, "BEEF-vdW": -1.13}, {"member": "R–PO(OH)₂ → RPO₃H* + H*", "note": "Not every molecule has a bond to the face, going by distances. Protons moved as it relaxed. In each cell the molecules have given 1 to the face, where by the equation they give 2. The values are of the relaxed structure. A run with spin in rev-vdW-DF2, on the relaxations' k-points, kept 1.0 μB a cell, which the values leave out.", "rev-vdW-DF2": -0.83, "r²SCAN+rVV10": -0.69, "optB88-vdW": -0.81, "BEEF-vdW": -0.73}, {"member": "R–SH → RS* + H*", "note": "A run with spin in rev-vdW-DF2, on the relaxations' k-points, kept 1.1 μB a cell, which the values leave out.", "rev-vdW-DF2": -2.07, "r²SCAN+rVV10": -2.06, "optB88-vdW": -2.07, "BEEF-vdW": -2.0}, {"member": "R–SO₃H → RSO₃* + H*", "note": "The layer's relaxation hadn't ended, at a largest force of 0.06 eV/Å. Not every molecule has a bond to the face, going by distances. A run with spin in rev-vdW-DF2, on the relaxations' k-points, kept 0.9 μB a cell, which the values leave out.", "rev-vdW-DF2": 0.35, "r²SCAN+rVV10": 0.54, "optB88-vdW": 0.36, "BEEF-vdW": 0.43}], "agreement": {"margin": 0.3, "all methods": {"on_each_member's_sign": {"agree": 6, "disagree": 0}, "on_each_pair's_order": {"agree": 13, "disagree": 0, "too_close_to_tell": 2}}, "r²SCAN+rVV10 against rev-vdW-DF2": {"on_each_member's_sign": {"agree": 6, "disagree": 0}, "on_each_pair's_order": {"agree": 13, "disagree": 0, "too_close_to_tell": 2}, "mean_difference": 0.103, "mean_absolute_difference_as_percent_of_the_mean_size": 7.7, "mean_absolute_difference_in_changes_between_members_as_percent_of_their_mean_size": 6.4}, "optB88-vdW against rev-vdW-DF2": {"on_each_member's_sign": {"agree": 6, "disagree": 0}, "on_each_pair's_order": {"agree": 13, "disagree": 0, "too_close_to_tell": 2}, "mean_difference": 0.0133, "mean_absolute_difference_as_percent_of_the_mean_size": 1.0, "mean_absolute_difference_in_changes_between_members_as_percent_of_their_mean_size": 0.8}, "BEEF-vdW against rev-vdW-DF2": {"on_each_member's_sign": {"agree": 6, "disagree": 0}, "on_each_pair's_order": {"agree": 13, "disagree": 0, "too_close_to_tell": 2}, "mean_difference": 0.0883, "mean_absolute_difference_as_percent_of_the_mean_size": 6.6, "mean_absolute_difference_in_changes_between_members_as_percent_of_their_mean_size": 1.8}}}]}